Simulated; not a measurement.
{"formula": "RaSrAl4O8", "space_group": "Imm2", "property": "orbital make-up of the electronic states", "method": {"name": "r²SCAN, with Löwdin's projections of the states", "program": "our DFT code", "known_error": "In our tests on 61 crystals, our DFT code and VASP agreed within 0.05 eV on a centre and 1 point on a share nine times in ten, but another choice of orbitals often changes a share by 10 to 60% of itself, and typically moves a centre by 0.1 eV, or by 0.3 for an early metal's d and 0.7 for a metal's p."}, "notes": ["Our DFT code projects the states on free atoms' orbitals, made orthogonal by Löwdin's method, and our own script averages over energy, so counts and shares are approximate.", "A shell's centre is the mean energy of the middle 80% of its filled states, over all its element's atoms, and its marks are the means around their 10% and 90% points. Its count includes its share of the bonds, so a formally empty shell has one too.", "What a shell has below the lowest energy that is counted, as in the 2s bands of N, O and F, is left out, so its count can be short.", "Energies are from the valence-band top, and states are counted down to −12 eV. A shell may have gaps between its marks, so its centre is a mean and needn't be a level. Weight in a distant band can pull a mark far out, and the centre too.", "The shares of the highest filled and the lowest empty state are means over any states that are degenerate with them. Those within 0.3 eV can differ, since a flatter band nearby can outweigh that state.", "The empty d shells of Ra and Sr are projected on for the shares, and not for the counts.", "The d shells of Ra and Sr are wide enough to take in part of the neighbours' states, so their weight in the filled states can be too high.", "The values leave out spin–orbit coupling.", "The remaining notes are on the crystal's structure and ground state.", "Nearly all the compounds of Ra from which the hull is built are copies of like elements' compounds, so a missing competing phase is likelier than usual.", "The gap in r²SCAN is typically 20 to 30% too narrow, by our tests."], "caution": "Some of these results are doubtful; see the notes after them.", "structure": {"cell": {"a": 8.423, "b": 9.19, "c": 5.089}, "sites": [["Ra", "2a", 0, 0, 0], ["Sr", "2b", 0, 0.5, 0.4458], ["Al", "8e", 0.2013, 0.3327, 0.9634], ["O", "4c", 0.2173, 0, 0.5655], ["O", "4d", 0, 0.329, 0.05], ["O", "8e", 0.2141, 0.3194, 0.6187]], "relaxed_in": "r²SCAN", "starting_structure": "a guess, made by putting other elements into another crystal's structure, with its cell estimated from like compounds, by learned potentials and a fit to DFT's volumes"}, "values": {"filled_shells": {"Al 3p": {"electrons_per_atom": 0.7, "centre_eV": -2.82, "lower_mark_eV": -4.7, "upper_mark_eV": -1.3}, "O 2p": {"electrons_per_atom": 5.3, "centre_eV": -1.74, "lower_mark_eV": -4.1, "upper_mark_eV": -0.4}}, "shares_within_0.3_eV_of_the_valence_band_top_percent": {"O 2p": 95, "Sr 4d": 1, "Al 3p": 1, "Ra 6d": 1, "the rest": 2}, "shares_within_0.3_eV_of_the_conduction_band_bottom_percent": {"Ra 6d": 4, "O 2p": 3, "Al 3p": 2, "the rest": 91}, "shares_of_the_highest_filled_state_percent": {"O 2p": 97, "Sr 4d": 1, "Ra 6d": 1, "the rest": 2}, "shares_of_the_lowest_empty_state_percent": {"Ra 6d": 3, "O 2p": 1, "Al 3p": 1, "the rest": 95}}, "ground_state": {"method": "r²SCAN", "program": "our DFT code", "energy_above_hull_meV_per_atom": 0, "magnetic_order": "none"}, "notes_on_the_results": {"notes": ["The rest of the states lies in shells that aren't named, such as most elements' outer s, or in no orbital, as between the atoms. At the conduction-band bottom it is so large that the named shells are a poor description. Most metals' empty p shells aren't projected on, so their neighbours' counts and shares take in part of that weight."]}, "run_times": {"this_property": ["Our DFT code, r²SCAN single point with density of states, 2 runs (14 atoms, 6×6×6 k-mesh, 13×13×13 k-mesh for the density of states): 74 to 95 s each on 16 vCPUs (Intel Xeon).", "Of these, the runs added for the analysis of the shells (methods run: r²SCAN) used 25 vCPU-minutes.", "Of these, the runs added for the analysis of the band edges (methods run: r²SCAN) used 20 vCPU-minutes.", "A calculation may also rest on runs that weren't added for it."]}}